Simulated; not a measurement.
{"formula": "Zr8Ni3Ag", "space_group": "P4/mmm", "property": "orbital make-up of the electronic states", "method": {"name": "r²SCAN, with Löwdin's projections of the states", "program": "our DFT code", "known_error": "In our tests on 61 crystals, our DFT code and VASP agreed within 0.05 eV on a centre and 1 point on a share nine times in ten, but another choice of orbitals often changes a share by 10 to 60% of itself, and typically moves a centre by 0.1 eV, or by 0.3 for an early metal's d and 0.7 for a metal's p."}, "notes": ["Our DFT code projects the states on free atoms' orbitals, made orthogonal by Löwdin's method, and our own script averages over energy, so counts and shares are approximate.", "A shell's centre is the mean energy of the middle 80% of its filled states, over all its element's atoms, and its marks are the means around their 10% and 90% points. Its count includes its share of the bonds, so a formally empty shell has one too.", "Energies are from the Fermi level, and states are counted down to −12 eV, or −17 for Zr 4d. A shell may have gaps between its marks, so its centre is a mean and needn't be a level. Weight in a distant band can pull a mark far out, and the centre too.", "Densities of states are of both spins, and are converged to about 5%, except beside narrow peaks and in dips. Those at the Fermi level are averaged over about 0.1 eV, so beside a steep edge they take in its tail.", "The rest of the states lies in shells that aren't named, such as most elements' outer s, or in no orbital, as between the atoms. Most metals' empty p shells aren't projected on, so their neighbours' counts and shares take in part of that weight."], "caution": "The crystal's structure or ground state is in some doubt; see the notes after the results.", "structure": {"cell": {"a": 3.231, "c": 22.062}, "sites": [["Zr", "2g", 0, 0, 0.1686], ["Zr", "2g", 0, 0, 0.314], ["Zr", "2h", 0.5, 0.5, 0.0727], ["Zr", "2h", 0.5, 0.5, 0.41], ["Ni", "1a", 0, 0, 0], ["Ni", "2h", 0.5, 0.5, 0.2423], ["Ag", "1b", 0, 0, 0.5]], "relaxed_in": "r²SCAN", "starting_structure": "a guess, made by putting other elements into another crystal's structure, and relaxing or resizing it with learned potentials"}, "values": {"filled_shells": {"Zr 4d": {"electrons_per_atom": 3.1, "centre_eV": -1.7, "lower_mark_eV": -3.6, "upper_mark_eV": -0.4}, "Ni 3d": {"electrons_per_atom": 8.8, "centre_eV": -2.24, "lower_mark_eV": -3.1, "upper_mark_eV": -1.0}, "Ag 4d": {"electrons_per_atom": 9.7, "centre_eV": -5.34, "lower_mark_eV": -5.8, "upper_mark_eV": -4.5}}, "states_at_the_fermi_level_per_eV_per_atom": 0.61, "mean_states_per_eV_per_atom_in_ranges_from_the_fermi_level": {"−1.5 to 0 eV": 1.09, "−0.3 to 0 eV": 0.65, "0 to 0.3 eV": 0.69, "0 to 1.5 eV": 0.96}, "shares_at_the_fermi_level_percent": {"Zr 4d": 62, "Ni 3d": 21, "Ag 4d": 1, "the rest": 17}, "states_at_the_fermi_level_per_eV_per_atom_of_its_element": {"Zr 4d": 0.57, "Ni 3d": 0.5, "Ag 4d": 0.041}}, "ground_state": {"method": "r²SCAN", "program": "our DFT code", "energy_above_hull_meV_per_atom": 47, "magnetic_order": "antiferromagnetic", "kind_of_order_is_decided_in_this_method": false}, "notes_on_the_results": {"notes": ["Within 1.5 eV of the Fermi level the density of states, per eV and atom and averaged over about 0.1 eV, is highest (1.88) at −0.75 eV. It stays above half of that from −1.28 to −0.48 eV. Within 1.5 eV of the Fermi level it is lowest (0.61) at the Fermi level.", "The remaining notes are on the crystal's structure and ground state.", "The magnetic order is undecided, since the lowest states are too close to rank with confidence. Only some starts reach its moments, and DFT often gives such a metal moments that the real one lacks, so this one's may not be real."]}, "run_times": {"this_property": ["Our DFT code, r²SCAN single point with density of states (24 atoms, 192 k-points, 675-point k-mesh for the density of states, spin-polarised): 3.5 min on 16 vCPUs (AMD EPYC)."]}}